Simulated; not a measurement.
{"reaction": "ZrF4 + (CH3)2NNH2 → Zr(CH3N(CH3)NH)F3 + HF", "what": "Protolysis in the gas: the CH3N(CH3)NH of (CH3)2NNH2 takes the place of F on Zr, and that leaves with its H.", "about": "One reaction of two uncharged molecules in the gas. The first is a precursor for atomic layer or chemical vapour deposition, a fragment of one or the product of its earlier exchanges, and the other a co-reactant, etchant, by-product or radical that it may meet. Such reactions run where doses overlap, and are only analogues of those on a surface. The reaction was listed by rule, so the same pair may react faster in another way, and its molecules may never have been made. Each is taken as a monomer, though some, such as BH3 and many of Al's, dimerise. Formulas show which atoms are joined, and no multiple bonds.", "method": {"program": "PySCF 2.15.1, in Gaussian basis sets with density fitting. Elements beyond Kr have scalar-relativistic core potentials, and lighter ones no relativity.", "search": "The learned potential OrbMol-v2 searched each molecule's shapes, conformers and spins. It sought the path from random guesses with the bonds half made, and by drawing the free molecules together, and followed each saddle down on both sides. Isomers of one complex are taken to interconvert freely.", "structures": "The lowest few forms of each molecule and the lowest path's saddles were relaxed in ωB97X-D3(BJ), in def2-TZVP with def2-SVP on C and H. So were that path's intermediates, and the reactants' complex and the deepest one where the potential binds them by over 34 kJ/mol, in one whole spin. That functional also gave the harmonic vibrations (by finite differences), the dipoles, the Mayer bond orders and the Hirshfeld charges, whose free atoms are spherical, spin-restricted Hartree–Fock ones.", "energies": "Single points on those structures in def2-TZVPD, with no counterpoise correction. ωB97M-V is the main method, and each molecule has the spin that is lowest in it. Open shells are unrestricted, and so is a singlet saddle, pair's complex or molecule with a partly filled d shell, where ωB97X-D3(BJ) finds that lower. Those states were tested for stability only in that functional, from which the others start. The d⁰ molecules of Cr, Ru and Os were tested too, unless a doubt says otherwise, but are taken as open shells only where all four functionals prefer that by 8 kJ/mol or more, since exact exchange favours it. Other singlet molecules are restricted and untested. r²SCAN has no exact exchange, and usually puts barriers too low. Spin–orbit coupling is left out, but for the levels of free O, OH and halogen atoms, which are from separate first-order PBE0 runs in our DFT code.", "CCSD(T)": "On restricted Hartree–Fock orbitals with a frozen core, in def2-TZVPP, plus MP2's change on going to def2-QZVPP. It isn't extrapolated to a complete basis. Transition metals' outer s and p shells, and the d shells of Ga to Br and In to I, are correlated in these valence bases with no counterpoise correction, which overbinds their saddles and complexes (by up to 26 kJ/mol, or 39%, in a few tests in MP2).", "thermal_terms": "Ideal gases at 1 bar, of rigid rotors with unscaled harmonic vibrations, each in one conformer. The entropy of modes under about 100 cm⁻¹ is damped by Grimme's formula. All the methods share these terms."}, "known_errors": ["Against measurements on small molecules, ωB97M-V missed three of our five marks. Its reaction enthalpies are off by 7 kJ/mol on average (8%) in 27 cases with no transition metal, which passed, and by 20 (24%) in 14 with one, which missed. Its 16 rates of abstraction are off threefold on average, which passed. Its 12 other rates are off twentyfold, and their changes between like cases by 106%, which missed. The worst are its only two of transition metals: Ti(NMe2)4 with NH3 is ten million times too slow, for no known reason, and Fe(CO)4 with H2, which changes spin, 20,000 times too fast. Its 20 activation energies are off by 7 kJ/mol (42%), which missed. In that order CCSD(T), which lacks that Ti case, is off by 6%, 16%, elevenfold, eightfold and 21%. Four more cases have no calculated rate. Nearly all the rates are of silanes and germanes, and none is of Mo, W, Ru, Rh or Ir, nor of an exchange between centres, a silylation, an addition to an oxo or a transfer of O.", "In 47 random cases with a rate, most of them small, a separate search from other random starts gave one over ten times higher in 1 (2%), by 300,000 times, and over ten times lower in 2.", "DFT refines only the potential's lowest saddle for a stage, unless that fails. "], "molecules": {"ZrF4": {"spin": "singlet", "reacting_bonds": ["Zr–F 1.90 Å, order 0.92"], "charges_e": ["Zr +1.06"], "dipole_D": 0.01, "symmetry_number": 12}, "(CH3)2NNH2": {"spin": "singlet", "reacting_bonds": ["H–N 1.01 Å, order 0.99"], "dipole_D": 1.7, "symmetry_number": 1}, "Zr(CH3N(CH3)NH)F3": {"spin": "singlet", "reacting_bonds": ["Zr–N 2.02 Å, order 0.84; summed over that group's 2 donor atoms, 1.13"], "charges_e": ["Zr +0.86"], "dipole_D": 5.1, "symmetry_number": 1}, "HF": {"spin": "singlet", "reacting_bonds": ["H–F 0.93 Å, order 0.97"], "dipole_D": 1.9, "symmetry_number": 1}}, "reaction_enthalpy_at_298_K_kJ_mol": {"ωB97M-V": 50.3, "PW6B95-D3(BJ)": 48.2, "PBE0-D3(BJ)": 49.0, "r²SCAN-D4": 56.5, "CCSD(T)": 37.6, "range": "18.9 kJ/mol, 39% of their mean size", "signs": "agree"}, "of_which_zero_point_kJ_mol": -9.0, "reaction_entropy_at_298_K_J_mol_K": -21.4, "ωB97M-V_reaction_free_energy_at_1_bar_kJ_mol": {"100 °C": 58.6, "200 °C": 61.0, "300 °C": 63.1, "400 °C": 65.2}, "paths": [{"whole_spin": "singlet", "tries": 128, "path": "The lowest found, which DFT didn't confirm whole, so it has no rate. A lower one may exist.", "stages": [{"no_saddle_in_DFT": "The potential has one between the reactants' complex and the products' complex. DFT converged no saddle from it.", "electronic_energy_of_the_potentials_saddle_over_the_free_reactants_kJ_mol": {"ωB97M-V": 22.4, "PW6B95-D3(BJ)": 22.4, "PBE0-D3(BJ)": 19.7, "r²SCAN-D4": 23.1, "range": "3.4 kJ/mol, 16% of their mean size", "signs": "agree"}}], "lowest_complexes_found": [{"what": "the reactants' complex", "enthalpy_over_the_free_reactants_at_298_K_kJ_mol": {"ωB97M-V": -108.8, "PW6B95-D3(BJ)": -105.2, "PBE0-D3(BJ)": -99.5, "r²SCAN-D4": -105.3, "range": "9.3 kJ/mol, 9% of their mean size", "signs": "agree"}, "entropy_at_298_K_J_mol_K": -168.7, "parting": ["Zr–F 1.97 Å, order 0.77", "H–N 1.01 Å, order 0.95"], "forming": ["Zr–N 2.38 Å, order 0.28; summed over that group's 2 donor atoms, 0.51", "H–F 2.63 Å, order 0.00"], "charge_on_the_first_reactants_atoms_e": -0.41}]}], "run_times": ["search over shapes, conformers and spins, with the learned potential OrbMol-v2, 4 runs (2 to 15 atoms): 12 to 46 s each on 4 vCPUs (AMD EPYC, Intel Xeon).", "ωB97X-D3(BJ) relaxations and vibrations, and single points in four functionals, in PySCF, 2 runs (5 to 15 atoms): 78 to 696 s each on 8 vCPUs (AMD EPYC, Intel Xeon).", "ωB97X-D3(BJ) relaxations and vibrations, and single points in four functionals, in PySCF, 2 runs (2 to 12 atoms): 10 to 291 s each on 4 vCPUs (AMD EPYC).", "search for a reaction's path, with the learned potential OrbMol-v2, 2 runs (17 atoms): 519 to 545 s each on 16 vCPUs (AMD EPYC).", "ωB97X-D3(BJ) saddle search and vibrations, and single points in four functionals, in PySCF (17 atoms): 5,763 s on 16 vCPUs (AMD EPYC).", "ωB97X-D3(BJ) relaxation of a complex, its vibrations, and single points in four functionals, in PySCF (17 atoms): 747 s on 16 vCPUs (AMD EPYC).", "CCSD(T) in a triple-zeta basis, and MP2 in that and a quadruple-zeta one, in PySCF, 2 runs (5 to 12 atoms): 151 to 357 s each on 8 vCPUs (AMD EPYC).", "CCSD(T) in a triple-zeta basis, and MP2 in that and a quadruple-zeta one, in PySCF (15 atoms): 2,963 s on 32 vCPUs (AMD EPYC).", "CCSD(T) in a triple-zeta basis, and MP2 in that and a quadruple-zeta one, in PySCF (2 atoms): 4 s on 4 vCPUs (AMD EPYC)."]}